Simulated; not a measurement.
{"series": "On bare bixbyite In₂O₃(111), M(CH₃)₃ converts the oxide: one In atom leaves with CH₃ ligands, and the rest of the reagent stays", "what_changes": "the central atom M", "about": "These values are gathered from the members' own records, and the series may have further members that aren't given here. A pair of members is compared in the methods that have both. The methods disagree on it if two put it in opposite orders, each by more than any stated margin, and it's otherwise too close to tell if one is within that margin. Signs are counted likewise. A percentage is null where the mean size is within the margin. Agreement between methods doesn't show that they're right.", "quantities": [{"quantity": "the energy of the conversion, in eV", "methods_and_checks": ["A model of a step in thermal atomic layer etching. Materials and reagents are varied systematically, so this pair needn't be a known or workable etch. Each value is the energy of its equation's right side less the left, so a large positive one is a very unfavourable step. What isn't in square brackets is a gas. Each gas is the one written molecule, though some would condense or form dimers, as those of Al and Ga do strongly. A conversion counts from the free reagent and the bare surface, so it includes the binding of all that stays. The merely adsorbed reagent may lie far lower, so a negative value doesn't show that the oxide is etched. Plane-wave PAW DFT, with no zero-point terms. Learned potentials proposed the structures, r²SCAN+rVV10 converged them, and any other method is a single point on those. RPBE has no dispersion term, so can put a state that dispersion binds, as it does a large adsorbed molecule, far too high. This sort of step hasn't been checked against measurements on surfaces. With two or more ligands on the atom, one search alone can miss a far lower form. "], "members": [{"member": "Al", "note": "[surface] + Al(CH₃)₃ → [converted surface] + In(CH₃)₃.", "r²SCAN+rVV10": -1.47, "HSE06-D3(BJ)": -1.54, "rev-vdW-DF2": -1.7, "RPBE": -1.77, "ωB97M-V": -1.61}, {"member": "B", "note": "[surface] + B(CH₃)₃ → [converted surface] + In(CH₃)₃.", "r²SCAN+rVV10": 1.91, "HSE06-D3(BJ)": 1.74, "rev-vdW-DF2": 1.56, "RPBE": 1.29}, {"member": "Ga", "note": "[surface] + Ga(CH₃)₃ → [converted surface] + In(CH₃)₃.", "r²SCAN+rVV10": 0.69, "HSE06-D3(BJ)": 0.63, "rev-vdW-DF2": 0.49, "RPBE": 0.4, "ωB97M-V": 0.61}], "agreement": {"margin": 0.03, "all methods but RPBE": {"on_each_member's_sign": {"agree": 3, "disagree": 0}, "on_each_pair's_order": {"agree": 3, "disagree": 0}}, "all methods": {"on_each_member's_sign": {"agree": 3, "disagree": 0}, "on_each_pair's_order": {"agree": 3, "disagree": 0}}, "HSE06-D3(BJ) against r²SCAN+rVV10": {"on_each_member's_sign": {"agree": 3, "disagree": 0}, "on_each_pair's_order": {"agree": 3, "disagree": 0}, "mean_difference": -0.1, "mean_absolute_difference_as_percent_of_the_mean_size": 7.4, "mean_absolute_difference_in_changes_between_members_as_percent_of_their_mean_size": 3.3}, "rev-vdW-DF2 against r²SCAN+rVV10": {"on_each_member's_sign": {"agree": 3, "disagree": 0}, "on_each_pair's_order": {"agree": 3, "disagree": 0}, "mean_difference": -0.26, "mean_absolute_difference_as_percent_of_the_mean_size": 19.2, "mean_absolute_difference_in_changes_between_members_as_percent_of_their_mean_size": 4.4}, "ωB97M-V against r²SCAN+rVV10": {"on_each_member's_sign": {"agree": 2, "disagree": 0}, "on_each_pair's_order": {"agree": 1, "disagree": 0}, "mean_difference": -0.11, "mean_absolute_difference_as_percent_of_the_mean_size": 10.2, "mean_absolute_difference_in_changes_between_members_as_percent_of_their_mean_size": 2.8}, "RPBE against r²SCAN+rVV10": {"on_each_member's_sign": {"agree": 3, "disagree": 0}, "on_each_pair's_order": {"agree": 3, "disagree": 0}, "mean_difference": -0.403, "mean_absolute_difference_as_percent_of_the_mean_size": 29.7, "mean_absolute_difference_in_changes_between_members_as_percent_of_their_mean_size": 9.8}}}]}